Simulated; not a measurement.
{"formula": "Rb5Te2Cl2", "space_group": "Cmce", "property": "orbital make-up of the electronic states", "method": {"name": "r²SCAN+rVV10, with Löwdin's projections of the states", "program": "our DFT code", "known_error": "In our tests on 61 crystals, our DFT code and VASP agreed within 0.05 eV on a centre and 1 point on a share nine times in ten, but another choice of orbitals often changes a share by 10 to 60% of itself, and typically moves a centre by 0.1 eV, or by 0.3 for an early metal's d and 0.7 for a metal's p."}, "notes": ["Our DFT code projects the states on free atoms' orbitals, made orthogonal by Löwdin's method, and our own script averages over energy, so counts and shares are approximate.", "A shell's centre is the mean energy of the middle 80% of its filled states, over all its element's atoms, and its marks are the means around their 10% and 90% points. Its count includes its share of the bonds, so a formally empty shell has one too.", "Energies are from the valence-band top, and states are counted down to −17 eV. A shell may have gaps between its marks, so its centre is a mean and needn't be a level. Weight in a distant band can pull a mark far out, and the centre too.", "The shares of the highest filled and the lowest empty state are means over any states that are degenerate with them. Those within 0.3 eV can differ, since a flatter band nearby can outweigh that state.", "The rest of the states lies in shells that aren't named, such as most elements' outer s, or in no orbital, as between the atoms. Most metals' empty p shells aren't projected on, so their neighbours' counts and shares take in part of that weight.", "These states are calculated without spin–orbit coupling, which would split Rb 4p and Te 5p.", "The remaining notes are on the crystal's structure and ground state.", "Where the moments lie on non-metals, the gap in r²SCAN+rVV10 can be far narrower than a hybrid functional's.", "r²SCAN+rVV10 can choose the wrong magnetic order, or give one to a crystal that really has none."], "caution": "The crystal's structure or ground state is in some doubt; see the notes after the results.", "structure": {"cell": {"a": 16.718, "b": 9.126, "c": 9.257}, "sites": [["Rb", "4a", 0, 0, 0], ["Rb", "16g", 0.1455, 0.1689, 0.3408], ["Te", "8f", 0, 0.1285, 0.6312], ["Cl", "8d", 0.2017, 0, 0]], "relaxed_in": "r²SCAN+rVV10", "starting_structure": "a guess, made by putting other elements into a known structure and scaling its cell"}, "values": {"filled_shells": {"Rb 4p": {"electrons_per_atom": 6.0, "centre_eV": -11.77, "lower_mark_eV": -12.0, "upper_mark_eV": -11.4}, "Te 5s": {"electrons_per_atom": 1.8, "centre_eV": -9.79, "lower_mark_eV": -11.0, "upper_mark_eV": -9.2}, "Te 5p": {"electrons_per_atom": 5.1, "centre_eV": -1.38, "lower_mark_eV": -2.4, "upper_mark_eV": -0.5}, "Cl 3p": {"electrons_per_atom": 5.8, "centre_eV": -3.81, "lower_mark_eV": -4.0, "upper_mark_eV": -3.7}}, "shares_within_0.3_eV_of_the_valence_band_top_percent": {"Te 5p": 89, "Te 5s": 2, "the rest": 8}, "shares_within_0.3_eV_of_the_conduction_band_bottom_percent": {"Te 5p": 86, "Te 5s": 3, "the rest": 11}, "shares_of_the_highest_filled_state_percent": {"Te 5p": 93, "Te 5s": 2, "the rest": 5}, "shares_of_the_lowest_empty_state_percent": {"Te 5p": 81, "Te 5s": 4, "the rest": 16}, "other_spins_edge_below_the_valence_band_top_eV": 0.66, "other_spins_edge_above_the_conduction_band_bottom_eV": 1.08, "top_and_bottom_have_opposite_spins": true}, "ground_state": {"method": "r²SCAN+rVV10", "program": "our DFT code", "energy_above_hull_meV_per_atom": 73, "magnetic_order": "ferromagnetic", "kind_of_order_is_decided_in_this_method": false}, "notes_on_the_results": {"notes": ["The highest energy at which Rb 4p holds most of the states is −11.31 eV, and the next band begins 0.90 eV above that.", "The remaining notes are on the crystal's structure and ground state.", "The magnetic order is undecided, since the lowest states are too close to rank with confidence."]}, "run_times": {"this_property": ["Our DFT code, r²SCAN+rVV10 single point with density of states (18 atoms, 4×4×4 k-mesh, 294-point k-mesh for the density of states, spin-polarised): 2.6 min on 16 vCPUs (Intel Xeon)."]}}